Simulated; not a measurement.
{"formula": "Sr4Pt9Al13", "space_group": "P-6m2", "property": "orbital make-up of the electronic states", "method": {"name": "r²SCAN, with Löwdin's projections of the states", "program": "our DFT code", "known_error": "In our tests on 61 crystals, our DFT code and VASP agreed within 0.05 eV on a centre and 1 point on a share nine times in ten, but another choice of orbitals often changes a share by 10 to 60% of itself, and typically moves a centre by 0.1 eV, or by 0.3 for an early metal's d and 0.7 for a metal's p."}, "notes": ["Our DFT code projects the states on free atoms' orbitals, made orthogonal by Löwdin's method, and our own script averages over energy, so counts and shares are approximate.", "A shell's centre is the mean energy of the middle 80% of its filled states, over all its element's atoms, and its marks are the means around their 10% and 90% points. Its count includes its share of the bonds, so a formally empty shell has one too.", "Energies are from the Fermi level, and states are counted down to −12 eV, or −17 for Al 3p. A shell may have gaps between its marks, so its centre is a mean and needn't be a level. Weight in a distant band can pull a mark far out, and the centre too.", "Densities of states are of both spins, and are converged to about 5%, except beside narrow peaks and in dips. Those at the Fermi level are averaged over about 0.1 eV, so beside a steep edge they take in its tail.", "The rest of the states lies in shells that aren't named, such as most elements' outer s, or in no orbital, as between the atoms. Most metals' empty p shells aren't projected on, so their neighbours' counts and shares take in part of that weight.", "The empty d shell of Sr is projected on for the shares, and not for the counts.", "The d shell of Sr is wide enough to take in part of the neighbours' states, so its weight at the Fermi level can be too high.", "These states are calculated without spin–orbit coupling, which would split Pt 5d."], "values": {"filled_shells": {"Pt 5d": {"electrons_per_atom": 9.1, "centre_eV": -3.91, "lower_mark_eV": -5.4, "upper_mark_eV": -2.3}, "Al 3p": {"electrons_per_atom": 2.2, "centre_eV": -3.56, "lower_mark_eV": -7.5, "upper_mark_eV": -0.5}}, "states_at_the_fermi_level_per_eV_per_atom": 0.41, "mean_states_per_eV_per_atom_in_ranges_from_the_fermi_level": {"−1.5 to 0 eV": 0.39, "−0.3 to 0 eV": 0.43, "0 to 0.3 eV": 0.39, "0 to 1.5 eV": 0.35}, "shares_at_the_fermi_level_percent": {"Al 3p": 49, "Pt 5d": 18, "Sr 4d": 17, "the rest": 16}, "states_at_the_fermi_level_per_eV_per_atom_of_its_element": {"Sr 4d": 0.46, "Pt 5d": 0.21, "Al 3p": 0.39}}, "structure": {"cell": {"a": 11.551, "c": 4.207}, "sites": [["Sr", "1a", 0, 0, 0], ["Sr", "3k", 0.463, 0.537, 0.5], ["Pt", "3j", 0.2072, 0.7928, 0], ["Pt", "3j", 0.5846, 0.4154, 0], ["Pt", "3k", 0.8726, 0.1274, 0.5], ["Al", "1c", "1/3", "2/3", 0], ["Al", "3k", 0.1351, 0.8649, 0.5], ["Al", "3k", 0.748, 0.252, 0.5], ["Al", "6l", 0.326, 0.0452, 0]], "relaxed_in": "r²SCAN", "starting_structure": "a guess, made by putting other elements into another crystal's structure, and relaxing or resizing it with learned potentials"}, "ground_state": {"method": "r²SCAN", "program": "our DFT code", "energy_above_hull_meV_per_atom": 0, "magnetic_order": "none"}, "notes_on_the_results": {"notes": ["Within 1.5 eV of the Fermi level the density of states, per eV and atom and averaged over about 0.1 eV, is highest (0.43) at −1.15 eV. Within 1.5 eV of the Fermi level it is lowest (0.29) at +1.20 eV."]}, "run_times": {"this_property": ["Our DFT code, r²SCAN single point with density of states, 2 runs (26 atoms, 144 k-points, 784-point k-mesh for the density of states): 93 s to 1.7 min each on 16 vCPUs (AMD EPYC).", "Of these, the runs added for the analysis of the shells (methods run: r²SCAN) used 25 vCPU-minutes.", "Of these, the runs added for the analysis of the Fermi level (methods run: r²SCAN) used 28 vCPU-minutes.", "A calculation may also rest on runs that weren't added for it."]}}